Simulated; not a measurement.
{"material": "P6₃/mmc Ru₂B₃(10-11) on Ibam SiSe₂(010)", "family": "metals on semiconductors and insulators", "design": {"substrate": "SiSe2", "film": "Ru2B3", "fit": 1}, "method": "One abrupt interface between two stoichiometric slabs in vacuum, at 0 K, with the film strained to the substrate. Indices are on the axes of each space group's standard setting. Each crystal was relaxed beforehand in r²SCAN+rVV10 in VASP. The learned potential PET-MAD ranked its faces and endings, and with D3 chose the arrangement, and but for magnetic metals and some other magnets set the film's thinning and inner displacements and each slab's far face, which DFT holds as they are. r²SCAN+rVV10 in our DFT code (PAW, 480 eV, dipole correction) relaxed up to 6 Å on each side of the interface, and the same atoms of each slab alone, for up to three pairs of endings. The values are those of the pair with the highest work of separation less the cost of its two cuts, which is the potential's less what the bare slabs gain in DFT. Band edges are those of the unstrained bulk crystals in HSE06, plus any spin–orbit shift from r²SCAN in VASP, lined up by the atoms' potentials in each slab's middle, and followed to the interface along any field there.", "check_against_measurements": {"summary": "The barriers were compared with published measurements on 249 pairs, whatever face was measured and with a pair's two barriers related by its measured gap, and were 0.45 eV off for electrons and 0.53 for holes (root mean square), with the largest misses on wide gaps. Their differences between two substrates under one metal beat predicting none, though for electrons only narrowly without the gaps of over 5 eV, but those between two metals on one substrate didn't: they were 0.44 eV off against 0.38, though 70% of those measured at 0.2 eV or more had the right sign. The works were compared with those of 62 pairs, mostly from liquid drops on ceramics or glass and then raised by 28% (the median by which the solid metals' calculated surface energies exceed their liquids' measured surface tensions), and were 0.76 J/m² too high on average, most of all on nitrides, SiC and diamond, and their differences were worse than predicting none (1.04 against 0.54 J/m²). The dipole is unchecked. Where two metals' barriers were calculated to differ by 0.65 eV or more, the measured difference was typically a third of that, so a ranking of metals is the calculation's, and may not hold in real contacts. The 25 electron barriers that were calculated at 0.6 eV or less, with 1.5 eV or more for holes, were 0.5 eV too low on average. About a fifth of the library was added after this comparison: most of its magnets, ordered alloys and semimetals, every crystal of over 24 atoms, and those with Pr, Nd or a noble gas. Eleven electron barriers with those metals, seven of them Cr's, were then 0.77 eV off, or 0.43 without Cr on BN, which was 2.2 eV too low. Three more were stopped unfinished.", "properties": {"electron barrier": {"bar": "missed, with an error in a change of substrate of 0.63 eV, against a bar of 0.40 and 1.31 for predicting no change", "least_change_taken_as_resolved": "0.65 eV"}, "hole barrier": {"bar": "missed, with an error in a change of substrate of 0.80 eV, against a bar of 0.40 and 1.71 for predicting no change", "least_change_taken_as_resolved": "0.8 eV"}}, "failed": {"a barrier's change between two metals on one substrate": "an error of 0.44 eV, against a bar of 0.40 and 0.38 for predicting no change", "work of separation": "an error in a change of 1.04 J/m², against a bar of 0.45 and 0.54 for predicting no change"}}, "known_limit": "Against measurements of liquid metals on crystals with a gap, this method's works of separation did worse than predicting no change. They are those of ideal, clean faces, and can be many times the measured ones, above all on diamond, SiC and nitrides. Our DFT code often warns that a k-mesh, which is shifted off Γ, lacks the crystal's symmetry. For 107 bulk crystals with that warning, the HSE06 gaps were within 0.1 eV of VASP's. Its effect on the slabs is untested.", "warnings": ["Nothing tests how far the two crystals would react in time, or whether this interface could be grown. Other faces, endings or oxygen contents can give very different values."], "caution": "Some of these results are doubtful; see the notes after them.", "substrate": {"formula": "SiSe2", "space_group": "Ibam", "lattice_lengths_A": [6.008, 9.642, 5.851], "face": "(010)", "cells_in_the_ending": 1, "outer_planes_before_relaxing": "Se₂, Si₂ at 1.2 Å, Se₂ at 2.4 Å", "on_the_relaxed_bare_face": "each element's outermost atom lies at a depth of 0.0 Å for Se and 1.2 Å for Si", "hse06_gap_eV": 2.66, "r2scan_rvv10_gap_without_spin_orbit_coupling_eV": 2.04, "spin_orbit_coupling_included": true, "bare_ionisation_energy_eV": 6.21, "bare_electron_affinity_eV": 3.55}, "film": {"formula": "Ru2B3", "space_group": "P6_3/mmc", "lattice_lengths_A": [2.907, 2.907, 12.76], "face": "(10-11)", "cells_in_the_ending": 1, "outer_planes_before_relaxing": "Ru, RuB at 0.5 Å, B₂ at 1.0 Å, B₂ at 1.6 Å (the cut goes through a plane of Ru₂, and leaves it partly filled, with Ru)", "on_the_relaxed_bare_face": "each element's outermost atom lies at a depth of 0.0 Å for Ru and 0.6 Å for B", "note": "The lattice lengths are the unstrained crystal's, and the bare levels the strained film's.", "bare_work_function_eV": 4.86}, "fit": "3 cells of Ru₂B₃(10-11) on 3 of SiSe₂(010), with [1-210] along [101], in 105.4 Å² and 222 atoms; the film is strained by −2.3% and −4.9% in the plane and +2.5% along its normal", "values": {"electron_barrier_eV": 0.88, "hole_barrier_eV": 1.77, "work_of_separation_J_per_m2": 1.0, "shortest_distance_across_A": 2.41, "interface_dipole_eV": 0.42}, "standard_errors": {}, "definitions": {"electron_barrier_eV": "The substrate's conduction edge less the Fermi level.", "hole_barrier_eV": "The Fermi level less the substrate's valence edge.", "work_of_separation_J_per_m2": "The energy to part the interface into two relaxed slabs, with the film still strained.", "shortest_distance_across_A": "The shortest distance between an atom of the substrate and one of the film.", "interface_dipole_eV": "How far joining raises the film's levels against the substrate's, from where a common vacuum level puts them."}, "search": ["the learned potential PET-MAD, with D3's dispersion, relaxed 32 placings of 2 pairs of endings, and has a work of separation of 1.13 J/m² for this one", "SiSe₂ ends, before relaxing and in one cell of its face, in Se₂, Si₂ at 1.2 Å, Se₂ at 2.4 Å", "Ru₂B₃ ends, before relaxing and in one cell of its face, in Ru, RuB at 0.5 Å, B₂ at 1.0 Å, B₂ at 1.6 Å (the cut goes through a plane of Ru₂, and leaves it partly filled, with Ru)"], "other_endings": ["in the same DFT with Ru₂B₃ ending in B₂, RuB at 0.5 Å, Ru₂ at 1.0 Å, RuB at 1.5 Å, which ranks 0.24 J/m² behind: electron barrier 0.74 eV, hole barrier 1.91 eV, dipole +1.03 eV and work of separation 0.73 J/m², with a bare work function of 5.32 eV for Ru₂B₃ and B–Se nearest across (its joined cell's furthest atom, of Si, moved 1.65 Å; less sure, for a rearranged joined cell)"], "bonding": "shortest distance across 2.41 Å (Ru–Si, the film's atom first); contacts within 1.17 times their covalent radii and 0.7 Å of both atoms' shortest: Ru–Si 1.9 per nm² at 2.41–2.42 Å, Ru–Se 6.6 per nm² at 2.45–2.66 Å", "structure": {"cell_A": [[5.851, 6.008, 0.0], [-11.702, 6.008, 0.0], [0.0, 0.0, 44.8]], "symbols": "Se Se Si Si Se Se Se Se Si Si Se Se Se Se Si Si Se Se Se Se Si Si Se Se Se Se Si Si Se Se Se Se Si Si Se Se Se Se Si Si Se Se Se Se Si Si Se Se Se Se Si Si Se Se Se Se Si Si Se Se Se Se Si Si Se Se Se Se Si Si Se Se Ru Ru B B B B B B Ru Ru Ru Ru B B B B B B Ru Ru Ru Ru B B B B B B Ru Ru Ru Ru B B B B B B Ru Ru Ru Ru B B B B B B Ru Ru Ru Ru B B B B B B Ru Ru Ru Ru B B B B B B Ru Ru Ru Ru B B B B B B Ru Ru Ru Ru B B B B B B Ru Ru Ru Ru B B B B B B Ru Ru Ru Ru B B B B B B Ru Ru Ru Ru B B B B B B Ru Ru Ru Ru B B B B B B Ru Ru Ru Ru B B B B B B Ru Ru Ru Ru B B B B B B Ru Ru", "substrate_atoms": 72, "positions_from_the_learned_potential_A": [[-5.85, 10.27, 6.8], [-2.93, 7.78, 6.79], [-1.46, 9.02, 8.02], [-4.39, 9.02, 8.02], [-5.85, 7.75, 9.22], [-2.93, 10.29, 9.23], [-2.93, 7.29, 11.69], [-5.85, 10.73, 11.69], [-4.39, 6.01, 12.88], [-1.46, 6.01, 12.88], [-8.78, 4.73, 14.08], [-5.85, 7.29, 14.08], [-5.85, 10.29, 16.51], [-2.93, 7.73, 16.51], [-1.46, 9.01, 17.7], [-4.39, 9.01, 17.7], [-5.85, 7.73, 18.9], [-2.93, 10.29, 18.9], [-2.86, 7.1, 20.89], [-6.01, 10.8, 21.17], [-4.35, 6.2, 22.37], [-1.35, 6.27, 22.38], [-3.17, 9.65, 23.25], [-5.64, 7.85, 23.31], [-0.0, 4.27, 6.8], [-8.78, 7.78, 6.79], [-7.31, 9.02, 8.02], [1.46, 3.01, 8.02], [-0.0, 1.74, 9.22], [2.92, 4.28, 9.23], [-8.78, 7.29, 11.69], [-0.0, 4.73, 11.69], [-10.24, 6.01, 12.88], [-7.31, 6.01, 12.88], [2.93, 4.73, 14.08], [-0.0, 1.28, 14.08], [0.0, 4.29, 16.51], [-8.78, 7.73, 16.51], [-7.31, 9.01, 17.7], [1.46, 3.0, 17.7], [-0.0, 1.72, 18.9], [2.93, 4.29, 18.9], [-8.65, 6.9, 21.94], [0.18, 4.94, 21.37], [-10.27, 5.53, 22.64], [-7.26, 5.66, 23.36], [2.84, 4.75, 23.88], [0.14, 0.63, 24.16], [-5.85, 4.27, 6.8], [-2.93, 1.77, 6.79], [-1.46, 3.01, 8.02], [-4.39, 3.01, 8.02], [-0.0, 7.75, 9.22], [-2.93, 4.28, 9.23], [2.93, 7.29, 11.69], [-5.85, 4.73, 11.69], [1.46, 6.01, 12.88], [4.39, 6.01, 12.88], [-2.93, 4.73, 14.08], [0.0, 7.29, 14.08], [-5.85, 4.29, 16.51], [-2.93, 1.72, 16.51], [-1.46, 3.0, 17.7], [-4.39, 3.0, 17.7], [-0.0, 7.73, 18.9], [-2.93, 4.29, 18.9], [-2.72, 1.46, 21.63], [-5.87, 4.73, 21.66], [1.58, 6.19, 22.67], [4.43, 5.91, 22.7], [-2.84, 5.11, 23.8], [0.04, 7.79, 23.47], [3.54, 6.54, 38.01], [-2.34, 4.58, 37.4], [3.58, 4.54, 37.48], [-3.79, 6.04, 37.05], [1.68, 6.46, 37.1], [-5.69, 7.99, 36.44], [-2.21, 6.43, 36.44], [-7.44, 9.79, 36.19], [-3.65, 7.9, 35.99], [2.77, 5.32, 35.55], [-5.46, 9.77, 35.39], [-1.04, 5.23, 35.01], [4.81, 5.23, 35.04], [-2.5, 6.72, 34.61], [2.93, 7.16, 34.44], [-4.34, 8.6, 33.99], [-2.84, 5.06, 33.88], [-6.21, 10.52, 33.49], [-4.28, 6.54, 33.44], [4.05, 5.99, 33.05], [-6.13, 8.45, 32.87], [-3.65, 1.89, 32.48], [-7.59, 9.93, 32.46], [-3.15, 5.37, 32.07], [2.26, 5.83, 31.91], [-5.0, 7.28, 31.51], [-1.54, 5.73, 31.35], [-6.86, 9.18, 30.95], [-2.99, 7.21, 30.92], [3.39, 4.66, 30.55], [-4.84, 9.13, 30.36], [1.54, 6.56, 29.97], [-6.29, 10.6, 29.92], [-1.86, 6.04, 29.53], [3.55, 6.51, 29.43], [-3.71, 7.95, 28.97], [-2.2, 4.39, 28.82], [-5.59, 9.88, 28.38], [-3.65, 5.88, 28.42], [4.67, 5.36, 28.03], [-5.5, 7.8, 27.86], [2.85, 7.23, 27.43], [-7.01, 9.35, 27.23], [-2.51, 4.69, 27.0], [2.93, 5.14, 27.0], [-4.4, 6.65, 26.41], [1.06, 7.04, 26.42], [-6.29, 8.62, 25.97], [-2.35, 6.48, 25.87], [-4.3, 8.61, 25.32], [1.59, 4.54, 38.01], [-4.29, 2.57, 37.4], [1.63, 2.54, 37.48], [-5.75, 4.04, 37.05], [-0.27, 4.46, 37.1], [-7.64, 5.99, 36.44], [-4.16, 4.43, 36.44], [-9.39, 7.79, 36.19], [-5.6, 5.89, 35.99], [0.82, 3.31, 35.55], [-7.41, 7.76, 35.39], [-2.99, 3.22, 35.01], [2.86, 3.23, 35.04], [-4.45, 4.71, 34.61], [0.98, 5.16, 34.44], [-6.29, 6.6, 33.99], [-4.79, 3.06, 33.88], [-8.16, 8.51, 33.49], [-6.23, 4.54, 33.44], [2.1, 3.98, 33.05], [-8.09, 6.45, 32.87], [0.25, 5.9, 32.48], [-9.54, 7.93, 32.46], [-5.1, 3.37, 32.07], [0.31, 3.83, 31.91], [-6.95, 5.28, 31.51], [-3.49, 3.73, 31.35], [-8.81, 7.18, 30.95], [-4.94, 5.21, 30.92], [1.44, 2.66, 30.55], [-6.8, 7.12, 30.35], [-0.41, 4.56, 29.98], [-8.24, 8.6, 29.91], [-3.81, 4.04, 29.53], [1.6, 4.5, 29.43], [-5.67, 5.94, 28.97], [-4.15, 2.39, 28.81], [-7.55, 7.87, 28.36], [-5.6, 3.86, 28.39], [2.72, 3.35, 28.02], [-7.45, 5.79, 27.85], [0.89, 5.21, 27.42], [-8.95, 7.33, 27.21], [-4.46, 2.69, 26.94], [0.99, 3.12, 26.98], [-6.33, 4.59, 26.38], [-0.89, 5.03, 26.37], [-8.26, 6.58, 25.93], [-4.28, 4.52, 25.91], [-6.26, 6.6, 25.34], [-0.36, 2.53, 38.01], [-0.39, 6.58, 37.4], [-0.32, 0.54, 37.48], [-1.84, 8.05, 37.05], [-2.22, 2.46, 37.1], [-3.74, 9.99, 36.44], [-0.26, 8.43, 36.44], [-5.49, 11.79, 36.19], [-7.55, 3.89, 35.99], [-1.13, 1.31, 35.55], [-9.36, 5.76, 35.39], [0.91, 7.23, 35.01], [0.91, 1.23, 35.04], [-0.55, 8.72, 34.61], [-0.97, 3.16, 34.44], [-8.24, 4.6, 33.99], [-0.89, 7.07, 33.88], [-10.11, 6.51, 33.49], [-2.33, 8.54, 33.44], [0.15, 1.98, 33.05], [-4.18, 10.45, 32.87], [-1.7, 3.9, 32.48], [-11.49, 5.93, 32.46], [-1.2, 7.37, 32.07], [-1.64, 1.83, 31.91], [-3.05, 9.28, 31.51], [0.41, 7.73, 31.35], [-4.91, 11.18, 30.95], [-1.04, 9.21, 30.92], [-0.51, 0.65, 30.55], [-8.74, 5.12, 30.35], [-2.36, 2.56, 29.98], [-10.19, 6.6, 29.92], [0.09, 8.04, 29.52], [-0.35, 2.5, 29.43], [-7.61, 3.94, 28.96], [-0.24, 6.39, 28.81], [-9.49, 5.87, 28.38], [-1.69, 7.87, 28.38], [0.77, 1.35, 28.03], [-3.54, 9.79, 27.86], [-1.05, 3.22, 27.42], [-5.03, 11.33, 27.26], [-0.57, 6.67, 26.95], [-0.96, 1.13, 26.99], [-2.42, 8.6, 26.38], [-2.84, 3.05, 26.37], [-4.34, 10.61, 25.96], [-0.36, 8.45, 25.82], [-8.18, 4.57, 25.34]], "relaxed_positions_A": [[-5.85, 10.27, 6.8], [-2.93, 7.78, 6.79], [-1.46, 9.02, 8.02], [-4.39, 9.02, 8.02], [-5.85, 7.75, 9.22], [-2.93, 10.29, 9.23], [-2.93, 7.29, 11.69], [-5.85, 10.73, 11.69], [-4.39, 6.01, 12.88], [-1.46, 6.01, 12.88], [-8.78, 4.73, 14.08], [-5.85, 7.29, 14.08], [-5.85, 10.29, 16.51], [-2.93, 7.73, 16.51], [-1.46, 9.01, 17.7], [-4.39, 9.01, 17.7], [-5.85, 7.73, 18.9], [-2.93, 10.29, 18.9], [-2.92, 7.15, 20.83], [-6.04, 10.8, 21.15], [-4.43, 6.31, 22.35], [-1.41, 6.3, 22.31], [-3.15, 9.64, 23.23], [-5.76, 7.97, 23.36], [-0.0, 4.27, 6.8], [-8.78, 7.78, 6.79], [-7.31, 9.02, 8.02], [1.46, 3.01, 8.02], [-0.0, 1.74, 9.22], [2.92, 4.28, 9.23], [-8.78, 7.29, 11.69], [0.0, 4.73, 11.69], [-10.24, 6.01, 12.88], [-7.31, 6.01, 12.88], [2.93, 4.73, 14.08], [0.0, 1.28, 14.08], [0.0, 4.29, 16.51], [-8.78, 7.73, 16.51], [-7.31, 9.01, 17.7], [1.46, 3.0, 17.7], [0.0, 1.72, 18.9], [2.93, 4.29, 18.9], [-8.66, 6.9, 21.95], [0.13, 4.93, 21.36], [-10.29, 5.51, 22.62], [-7.28, 5.63, 23.35], [2.83, 4.72, 23.86], [0.13, 0.64, 24.14], [-5.85, 4.27, 6.8], [-2.93, 1.77, 6.79], [-1.46, 3.01, 8.02], [-4.39, 3.01, 8.02], [-0.0, 7.75, 9.22], [-2.93, 4.28, 9.23], [2.93, 7.29, 11.69], [-5.85, 4.73, 11.69], [1.46, 6.01, 12.88], [4.39, 6.01, 12.88], [-2.93, 4.73, 14.08], [0.0, 7.29, 14.08], [-5.85, 4.29, 16.51], [-2.93, 1.72, 16.51], [-1.46, 3.0, 17.7], [-4.39, 3.0, 17.7], [0.0, 7.73, 18.9], [-2.93, 4.29, 18.9], [-2.75, 1.46, 21.65], [-5.88, 4.76, 21.63], [1.54, 6.18, 22.68], [4.41, 5.91, 22.69], [-2.89, 5.26, 23.8], [0.01, 7.78, 23.46], [3.56, 6.54, 38.02], [-2.32, 4.58, 37.41], [3.59, 4.54, 37.5], [-3.78, 6.04, 37.06], [1.7, 6.46, 37.11], [-5.67, 7.99, 36.46], [-2.19, 6.43, 36.45], [-7.42, 9.79, 36.2], [-3.63, 7.9, 36.0], [2.79, 5.32, 35.56], [-5.44, 9.77, 35.4], [-1.02, 5.23, 35.02], [4.83, 5.24, 35.05], [-2.48, 6.72, 34.62], [2.95, 7.16, 34.45], [-4.33, 8.61, 34.0], [-2.82, 5.06, 33.89], [-6.19, 10.52, 33.51], [-4.26, 6.54, 33.45], [4.07, 5.99, 33.06], [-6.12, 8.45, 32.88], [-3.64, 1.9, 32.49], [-7.57, 9.93, 32.47], [-3.14, 5.37, 32.08], [2.28, 5.83, 31.92], [-4.99, 7.28, 31.52], [-1.52, 5.73, 31.36], [-6.84, 9.17, 30.96], [-2.97, 7.21, 30.92], [3.41, 4.65, 30.56], [-4.83, 9.12, 30.36], [1.56, 6.56, 29.98], [-6.28, 10.61, 29.92], [-1.85, 6.04, 29.53], [3.58, 6.5, 29.42], [-3.7, 7.93, 28.97], [-2.18, 4.38, 28.82], [-5.59, 9.88, 28.39], [-3.65, 5.87, 28.41], [4.67, 5.35, 28.02], [-5.5, 7.8, 27.86], [2.86, 7.22, 27.43], [-7.0, 9.33, 27.26], [-2.51, 4.68, 27.0], [2.94, 5.12, 26.94], [-4.41, 6.64, 26.42], [1.07, 7.03, 26.4], [-6.29, 8.6, 25.98], [-2.36, 6.49, 25.92], [-4.31, 8.6, 25.33], [1.61, 4.54, 38.02], [-4.27, 2.58, 37.41], [1.64, 2.54, 37.5], [-5.73, 4.04, 37.06], [-0.25, 4.46, 37.11], [-7.62, 5.99, 36.46], [-4.14, 4.43, 36.45], [-9.37, 7.79, 36.2], [-5.58, 5.9, 36.0], [0.84, 3.31, 35.56], [-7.39, 7.76, 35.4], [-2.97, 3.22, 35.02], [2.88, 3.23, 35.05], [-4.43, 4.72, 34.62], [1.0, 5.16, 34.45], [-6.28, 6.6, 34.0], [-4.77, 3.06, 33.89], [-8.14, 8.51, 33.51], [-6.21, 4.54, 33.45], [2.12, 3.99, 33.06], [-8.07, 6.45, 32.88], [0.26, 5.9, 32.49], [-9.52, 7.93, 32.47], [-5.09, 3.37, 32.08], [0.33, 3.83, 31.92], [-6.94, 5.28, 31.52], [-3.47, 3.73, 31.36], [-8.79, 7.17, 30.96], [-4.92, 5.21, 30.92], [1.46, 2.65, 30.56], [-6.78, 7.11, 30.36], [-0.39, 4.56, 29.98], [-8.23, 8.6, 29.92], [-3.8, 4.03, 29.53], [1.62, 4.5, 29.43], [-5.66, 5.93, 28.97], [-4.13, 2.37, 28.81], [-7.55, 7.87, 28.39], [-5.59, 3.85, 28.38], [2.72, 3.35, 28.03], [-7.45, 5.78, 27.84], [0.9, 5.2, 27.43], [-8.93, 7.33, 27.25], [-4.44, 2.67, 26.95], [0.99, 3.12, 26.96], [-6.35, 4.56, 26.39], [-0.89, 5.03, 26.37], [-8.28, 6.58, 25.93], [-4.29, 4.51, 25.93], [-6.25, 6.56, 25.32], [-0.34, 2.54, 38.02], [-0.37, 6.58, 37.41], [-0.31, 0.54, 37.5], [-1.83, 8.05, 37.06], [-2.2, 2.46, 37.11], [-3.72, 9.99, 36.46], [-0.24, 8.43, 36.45], [-5.47, 11.79, 36.2], [-7.53, 3.89, 36.0], [-1.11, 1.31, 35.56], [-9.34, 5.76, 35.4], [0.93, 7.23, 35.02], [0.93, 1.23, 35.05], [-0.53, 8.72, 34.62], [-0.95, 3.16, 34.45], [-8.23, 4.6, 34.0], [-0.87, 7.07, 33.89], [-10.09, 6.51, 33.51], [-2.31, 8.55, 33.45], [0.17, 1.98, 33.06], [-4.17, 10.45, 32.88], [-1.69, 3.9, 32.49], [-11.47, 5.93, 32.47], [-1.19, 7.37, 32.08], [-1.62, 1.83, 31.92], [-3.04, 9.28, 31.52], [0.43, 7.73, 31.36], [-4.89, 11.18, 30.96], [-1.02, 9.21, 30.91], [-0.49, 0.65, 30.56], [-8.73, 5.11, 30.36], [-2.34, 2.55, 29.98], [-10.17, 6.6, 29.92], [0.1, 8.04, 29.52], [-0.33, 2.49, 29.42], [-7.6, 3.92, 28.97], [-0.23, 6.38, 28.81], [-9.49, 5.87, 28.39], [-1.68, 7.86, 28.38], [0.77, 1.34, 28.03], [-3.54, 9.79, 27.86], [-1.04, 3.2, 27.42], [-5.02, 11.31, 27.29], [-0.55, 6.66, 26.95], [-0.94, 1.11, 26.92], [-2.42, 8.58, 26.4], [-2.85, 3.05, 26.37], [-4.33, 10.61, 25.96], [-0.36, 8.45, 25.86], [-8.17, 4.57, 25.34]], "largest_force_eV_per_A": 0.075}, "notes_on_the_results": {"warnings": ["The joined cell has rearranged, moving an atom of Se in SiSe₂ by 1.2 Å, and another search could end elsewhere."]}, "run_times": ["structure search with the learned potential PET-MAD and D3 (222 atoms): 374 s on 16 vCPUs (Intel Xeon).", "r²SCAN+rVV10 potentials and edges of a bulk crystal in our DFT code (6 atoms): 6 s on 16 vCPUs (AMD EPYC).", "HSE06 band edges of a bulk crystal in our DFT code (6 atoms): 11 s on 16 vCPUs (AMD EPYC).", "r²SCAN+rVV10 relaxation of a slab in our DFT code, 5 runs (72 to 222 atoms): 132 to 1,153 s each on 16 vCPUs (Intel Xeon).", "r²SCAN+rVV10 single point of a slab in our DFT code, 2 runs (222 atoms): 433 to 534 s each on 60 vCPUs (Intel Xeon).", "r²SCAN+rVV10 single point of a slab in our DFT code, 3 runs (72 to 150 atoms): 174 to 238 s each on 16 vCPUs (Intel Xeon)."]}